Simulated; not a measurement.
{"formula": "MgMnSb", "space_group": "Pnma", "property": "plasma frequency and Fermi velocity", "method": {"name": "r²SCAN", "program": "The DFT code and BoltzTraP2 26.3.1", "known_error": "In our tests on 28 metals, its plasma frequencies missed the measured ones by 13% in the median and were mostly too high, most of all in the magnets Fe and FeSn, at 1.7 and 2.6 times the measured."}, "notes": ["BoltzTraP2 interpolated the bands from 1680 irreducible k-points. The sums over the Fermi surface are at 300 K, without spin–orbit coupling. The plasma frequency is Drude's, unscreened. All electrons are taken to have one mean free path λ, which isn't calculated. Correlations that make electrons heavier are left out.", "These are the figures of the magnetic order that is given, and can change much with that order.", "The remaining notes are on the crystal's structure and ground state.", "r²SCAN can give a metal moments that are too large, or that the real one lacks, and can choose the wrong order.", "r²SCAN's large moments on Mn made several metals' volumes over 5% too large in our tests."], "structure": {"cell": {"a": 7.547, "b": 4.299, "c": 7.773}, "sites": [["Mg", "4c", 0.0234, 0.25, 0.1938], ["Mn", "4c", 0.1118, 0.25, 0.5583], ["Sb", "4c", 0.2421, 0.25, 0.8878]], "relaxed_in": "r²SCAN", "starting_structure": "a guess, made by putting other elements into a known structure and scaling its cell"}, "values": {"plasma_frequency_eV": 2.15, "rms_fermi_velocity_1e5_m_per_s": 2.76, "resistivity_times_mean_free_path_1e-16_ohm_m2": 35.6, "lowest_plasma_frequency_eV": 1.45, "highest_plasma_frequency_eV": 2.76, "resistivity_times_mean_free_path_along_best_axis_1e-16_ohm_m2": 25.3, "resistivity_times_mean_free_path_along_worst_axis_1e-16_ohm_m2": 67.9}, "ground_state": {"method": "r²SCAN", "program": "dft", "energy_above_hull_meV_per_atom": 62, "magnetic_order": "antiferromagnetic"}, "notes_on_the_results": {"notes": ["The plasma frequency is 2.76 eV along b, 2.05 along a and 1.45 along c, with a root mean square of 2.15. On their own k-mesh, these sums have 0.49 states per eV and atom at the Fermi level.", "The resistivity times λ is 25.3 × 10⁻¹⁶ Ω m² along b, 33.4 along a and 67.9 along c, with a harmonic mean of 35.6."]}, "run_times": {"this_property": ["r²SCAN single point with band energies, 9 runs (12 atoms, 350 k-points, spin-polarised): from 29 s (bands at 91 k-points) to 59 s (bands at 615 k-points) on 16 vCPUs (AMD EPYC), summing to 6.6 min.", "BoltzTraP2, band interpolation and Boltzmann transport, 4 runs (12 atoms, 12 bands): from 3 s (91 irreducible k-points) to 12 s (1,680 irreducible k-points) on 4 vCPUs (Intel Xeon), summing to 22 s.", "Together these used 1.8 vCPU-hours."]}}